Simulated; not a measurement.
{"title": "Ordered monolayers of R–Si(OH)₃ (R = octadecyl) on hydroxylated α-Al₂O₃(1-102), with 4.1 terminal OH and 4.1 bridging OH per nm²", "method": "Plane-wave PAW DFT in VASP 6.6.1, at 0 K with no vibrations. rev-vdW-DF2 relaxed the structures, and r²SCAN+rVV10, optB88-vdW and BEEF-vdW are single points on those. The three vdW-DFs use VASP's recommended PAW datasets at 500 eV, and r²SCAN+rVV10 harder ones at 600 eV. The single points have real-space projectors, a dipole correction and on a metal a finer mesh of k-points than the relaxations. Smearing is Gaussian, of 0.15 eV on a metal and otherwise 0.03, and energies are extrapolated to none. At each density, rigid molecules with extended chains were packed from random starts, the learned potential PET-MAD-S with D3 relaxed and varied the best of those, and DFT relaxed the lowest few. The free molecule is the lowest of up to four conformers, with its chain extended.", "known_errors": "This kind of calculation missed our marks against measured monolayers, each of which was compared at its measured density, or else at the one with the lowest energy per molecule. For 33 layers the change of work function was off by 0.5 to 0.6 eV (69 to 87%, by the functional), mostly too negative, which is about as poor as guessing one value. Only 8 of those were measured from a clean face, and there rev-vdW-DF2 was off by 0.4 eV (56%). The tilts of 22 were off by 23° (109%), mostly too large. The thicknesses of 13 were off by 18%, and the densities of 18 by 19%, both mostly too small. The energies are unchecked. A second, harder search of 55 random layers found a packing over 0.1 eV lower for 3 of them, by up to 0.3 eV (16%). It moved their changes of work function, which depend strongly on the packing, by about 0.14 eV (12%) on average, and by up to 1.6 eV. Finer k-points moved 16 layers' energies by at most 0.02 eV (0.3% on average). The layer is a perfect crystal with at most three molecules in its cell, on a flat face. So small a cell can space the heads unevenly, which overstates a layer's crowding. A real layer has disordered chains, domains and pinholes, and may rebuild the face, as thiolates do on Cu, Ag and Au by binding adatoms. The search started from the stated form of the head, with acidic protons free to move, so another form may be lower. No barrier to forming the layer, or to its falling apart, was calculated. The energies leave out the entropy that a gas loses on binding, and any solvent, so they don't by themselves say which density forms. Its silanols aren't condensed with each other, as a real silane layer's partly are.", "face": {"name": "hydroxylated α-Al₂O₃(1-102), with 4.1 terminal OH and 4.1 bridging OH per nm²", "made": "The slab was cut from the bulk crystal, with 3 layers of five planes, of which the lowest is held. Water was split on it, at places that were sought with the learned potential PET-MAD and ranked in r²SCAN+rVV10. Its back has the same ending, which is held too. It keeps the lattice constants of r²SCAN+rVV10, and was relaxed again in each layer's own cell.", "known_error": "The values are for the face as it was prepared, unless a doubt says otherwise."}, "molecule": {"formula": "C₁₈H₄₀O₃Si", "smiles": "O[Si](O)(O)CCCCCCCCCCCCCCCCCC", "R": "octadecyl"}, "equation": "O–H* + R–Si(OH)₃ → O–Si(OH)₂R* + H₂O", "notation": "* marks what is on the face, and a negative energy is downhill from the clean face and the gas. A tilt is from the face's normal, and the thickness runs from the clean face's highest atom to each molecule's highest, both other than H, and is averaged over the cell's molecules. The change of work function is that of the vacuum level over the face, against that under the slab. It leaves out band bending.", "layers": [{"molecules_per_nm²": 4.11, "area_per_molecule_Å²": 24.3, "molecules_in_the_cell": 1, "k_points": "4×3", "energy_of_the_equation_per_molecule_eV": {"rev-vdW-DF2": -3.14, "r²SCAN+rVV10": -3.4, "optB88-vdW": -3.87, "BEEF-vdW": -2.2}, "energy_per_area_in_rev-vdW-DF2_eV_per_nm²": -12.9, "change_of_work_function_eV": {"rev-vdW-DF2": -0.14, "r²SCAN+rVV10": -0.12, "optB88-vdW": -0.14, "BEEF-vdW": -0.15}, "tilt_of_each_tail_degrees": [47], "thickness_Å": 17.2, "gauche_bonds_within_the_cell's_tails": 0, "each_molecule's_bonds_to_the_face_Å": ["Si–O 1.61, O–Al 1.91"], "packings_relaxed_with_the_potential": 80, "DFT's_other_packings_above_it_eV_per_molecule": [0.03, 0.03]}], "structure_of_one_layer": {"molecules_per_nm²": 4.11, "cell_Å": [[4.185, -2.254, 0.0], [2.429, 4.509, 0.0], [0.0, 0.0, 60.0]], "atoms_Å": ["O 5.00 2.26 1.74 held", "H 5.13 2.85 1.00 held", "O 2.41 2.91 3.03 held", "H 2.02 3.56 2.36 held", "O 1.94 0.26 3.12 held", "Al 4.30 2.91 3.25 held", "Al 1.01 1.69 3.58 held", "O 4.39 1.12 4.07 held", "O 3.64 -1.36 4.11 held", "Al 2.87 0.29 4.81 held", "Al 2.01 3.72 4.88 held", "O 3.81 3.58 5.22 held", "O 1.82 1.79 5.23 held", "O 3.48 -0.10 6.56", "O 5.49 1.72 6.58", "Al 4.40 3.18 6.92", "Al 5.29 -0.20 6.94", "O 1.23 0.35 7.65", "O 2.91 2.35 7.66", "Al 3.04 0.64 8.38", "Al 2.17 4.02 8.38", "O 2.83 -1.28 8.73", "O 4.85 0.54 8.75", "O 2.35 0.89 10.10", "O 2.75 3.61 10.08", "Al 2.14 -1.01 10.41", "Al 5.47 0.12 10.48", "O 4.70 1.81 11.23", "O 3.95 -0.70 11.23", "Al 3.20 0.97 11.91", "Al 6.44 2.05 12.00", "O 2.16 2.44 12.22", "O 1.69 -0.27 12.23", "H 1.96 -0.92 12.92", "O 6.02 2.59 13.68", "Si 6.53 3.83 14.58", "O 6.02 5.23 13.76", "O 8.16 4.12 14.62", "C 5.83 3.91 16.30", "C 4.62 3.01 16.63", "C 3.99 3.40 17.97", "C 2.87 2.48 18.44", "C 2.16 3.00 19.69", "C 1.09 2.04 20.23", "C 0.35 2.58 21.45", "C -0.71 1.62 21.99", "C -1.46 2.16 23.20", "C -2.51 1.19 23.74", "C -3.27 1.74 24.95", "C -4.32 0.77 25.50", "C -5.07 1.32 26.71", "C -6.12 0.35 27.27", "C -6.86 0.90 28.48", "C -7.90 -0.06 29.06", "C -8.62 0.48 30.29", "C -9.64 -0.49 30.86", "H 5.23 5.66 14.27", "H 8.36 4.55 13.68", "H 6.64 3.71 17.02", "H 5.55 4.96 16.47", "H 4.94 1.96 16.65", "H 3.85 3.08 15.83", "H 3.60 4.44 17.88", "H 4.77 3.45 18.74", "H 2.13 2.35 17.62", "H 3.28 1.47 18.64", "H 1.70 3.98 19.47", "H 2.91 3.19 20.49", "H 1.56 1.07 20.48", "H 0.36 1.83 19.42", "H 1.08 2.82 22.25", "H -0.13 3.55 21.19", "H -1.43 1.38 21.18", "H -0.23 0.66 22.25", "H -1.94 3.12 22.94", "H -0.74 2.40 24.00", "H -2.02 0.23 24.01", "H -3.23 0.95 22.94", "H -2.55 1.98 25.76", "H -3.75 2.70 24.69", "H -5.04 0.53 24.70", "H -3.84 -0.19 25.77", "H -5.56 2.28 26.44", "H -4.35 1.57 27.51", "H -5.63 -0.60 27.53", "H -6.85 0.11 26.47", "H -6.12 1.16 29.27", "H -7.35 1.86 28.22", "H -8.64 -0.30 28.27", "H -7.41 -1.02 29.31", "H -7.87 0.73 31.07", "H -9.11 1.44 30.04", "H -9.17 -1.44 31.17", "H -10.16 -0.07 31.74", "H -10.41 -0.74 30.11"]}, "run_times": ["rev-vdW-DF2 relaxation of a molecule in VASP, with the learned potential PET-MAD-S choosing the steps, 2 runs (62 atoms): 624 to 1,097 s each on 32 vCPUs (AMD EPYC, Intel Xeon).", "single points of a molecule in VASP, in rev-vdW-DF2, optB88-vdW, BEEF-vdW (62 atoms): 635 s on 32 vCPUs (AMD EPYC).", "single points of a molecule in VASP, in r²SCAN+rVV10 (62 atoms): 420 s on 32 vCPUs (AMD EPYC).", "rev-vdW-DF2 relaxation of a molecule in VASP, with the learned potential PET-MAD-S choosing the steps (3 atoms): 206 s on 8 vCPUs (AMD EPYC).", "single points of a molecule in VASP, in rev-vdW-DF2, optB88-vdW, BEEF-vdW (3 atoms): 410 s on 8 vCPUs (AMD EPYC).", "single points of a molecule in VASP, in r²SCAN+rVV10 (3 atoms): 295 s on 8 vCPUs (AMD EPYC).", "search over packings with the learned potential PET-MAD-S and D3 (95 atoms): 883 s on 16 vCPUs (AMD EPYC).", "rev-vdW-DF2 relaxation in VASP, with the learned potential PET-MAD-S choosing the steps, 3 runs (95 atoms): 541 to 1,899 s each on 32 vCPUs (AMD EPYC).", "rev-vdW-DF2 relaxation in VASP, with the learned potential PET-MAD-S choosing the steps, 2 runs (36 atoms): 582 to 862 s each on 16 vCPUs (AMD EPYC).", "single points in VASP, in rev-vdW-DF2, optB88-vdW, BEEF-vdW (95 atoms): 378 s on 32 vCPUs (AMD EPYC).", "single points in VASP, in r²SCAN+rVV10, 2 runs (36 to 95 atoms): 428 to 548 s each on 32 vCPUs (Intel Xeon).", "single points in VASP, in rev-vdW-DF2, with spin (95 atoms): 437 s on 32 vCPUs (AMD EPYC).", "single points in VASP, in rev-vdW-DF2, optB88-vdW, BEEF-vdW (36 atoms): 549 s on 16 vCPUs (AMD EPYC)."]}